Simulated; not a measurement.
{"formula": "NaCa3PtO6", "space_group": "R-3c", "property": "Bader charges", "method": {"name": "r²SCAN, with Bader's analysis of the density", "program": "our DFT code", "known_error": "In our tests on over 100 crystals, our DFT code's and VASP's mean charges of an element differed by 0.01 e in the median, and by about 0.3 e at most, in perchlorates, where our DFT code's match a calculation with all the electrons."}, "notes": ["A Bader charge is not an oxidation state: in a salt it's usually smaller, and in an alloy it also counts how the atoms share the space.", "Our own script averages the atoms' charges, and gives any maximum of the density on a bond between two like atoms of a non-metal or metalloid to those atoms.", "Electrons between the atoms, as in an electride, count as an atom's unless the density has a maximum there.", "The values leave out spin–orbit coupling.", "The remaining notes are on the crystal's structure and ground state.", "Without a U, r²SCAN can turn an insulating oxide or halide with moments into a metal.", "The magnetic orders were compared without spin–orbit coupling, which is strong on Pt, and can change which is lowest.", "r²SCAN can give a metal moments that are too large, or that the real one lacks, and can choose the wrong order."], "caution": "The crystal's structure or ground state is in some doubt; see the notes after the results.", "values": {"mean_charges_e": {"Na": 0.85, "Ca": 1.59, "Pt": 1.66, "O": -1.21}, "mean_basin_volumes_Å3": {"Na": 7.5, "Ca": 11.7, "Pt": 11.3, "O": 13.8}}, "structure": {"cell": {"a": 9.217, "c": 11.158}, "sites": [["Na", "6a", 0, 0, 0.25], ["Ca", "18e", 0.357, 0, 0.25], ["Pt", "6b", 0, 0, 0], ["O", "36f", 0.0323, 0.1922, 0.3992]], "relaxed_in": "r²SCAN", "starting_structure": "a guess, made by putting other elements into another crystal's structure, and relaxing or resizing it with learned potentials"}, "ground_state": {"method": "r²SCAN", "program": "our DFT code", "energy_above_hull_meV_per_atom": 0, "magnetic_order": "ferromagnetic"}, "notes_on_the_results": {"notes": ["The remaining notes are on the crystal's structure and ground state.", "The Pt ions lie on a symmetry axis and, by a rough count from the net moment, may have their d level partly filled. Uniform strains that split it led to no clearly lower state, but no run started from a Jahn–Teller distortion that alternates from ion to ion. So r²SCAN could have missed a gap that needs such a distortion, or an order of the orbitals or charges.", "The ground state's Fermi level lies about 0.3 eV below a gap of about 2.7 eV, with 2 holes between them for every 22 atoms."]}, "run_times": {"this_property": ["Our DFT code, r²SCAN single point with Bader charges (22 atoms, 8×8×8 k-mesh, spin-polarised): 40 s on 16 vCPUs (AMD EPYC)."]}}